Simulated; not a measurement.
{"series": "The wires of TiAl (L10) along [100]", "what_changes": "the diameter, and with it the cross-section's shape and any surplus element", "about": "These values are gathered from the members' own records, and the series may have further members that aren't given here. A pair of members is compared in the methods that have both. The methods disagree on it if two put it in opposite orders, each by more than any stated margin, and it's otherwise too close to tell if one is within that margin. Signs are counted likewise. A percentage is null where the mean size is within the margin. Agreement between methods doesn't show that they're right.", "quantities": [{"quantity": "the ballistic conductance per area along [100], in 1/(fΩ m²)", "methods_and_checks": ["Plane-wave DFT in VASP, for perfect, free-standing cuts through the crystal, relaxed in r²SCAN in their shortest repeat, and scaled to each other method's lattice. Sizes are nominal. The ballistic conductance counts the open channels at 300 K, and isn't a resistivity. It hasn't been checked against measurements."], "members": [{"member": "0.45 nm, of Al2Ti2", "note": "Its planes and directions are indexed in the four-atom, face-centred cell. It has moments in r²SCAN, unlike the bulk in these runs. r²SCAN tends to overestimate a metal's moments, so they may be too large or spurious.", "r²SCAN": 0.569, "PBEsol": 0.97, "RPBE": 0.934}, {"member": "0.56 nm, of Al3Ti3", "note": "Its planes and directions are indexed in the four-atom, face-centred cell. In PBEsol and RPBE the structure from r²SCAN's first relaxation is over 10 meV lower than this one, and has a conductance that differs by over a tenth. So any agreement between the methods rests on this structure. It has moments in r²SCAN, unlike the bulk in these runs. r²SCAN tends to overestimate a metal's moments, so they may be too large or spurious. The methods differ by over half on the largest moment, which is part of their spread. In r²SCAN two starts ended in different states of the spins, and this is the lowest that we found.", "r²SCAN": 0.323, "PBEsol": 0.516, "RPBE": 0.464}, {"member": "0.85 nm, of Al7Ti7", "note": "Its planes and directions are indexed in the four-atom, face-centred cell. It has moments in r²SCAN, unlike the bulk in these runs. r²SCAN tends to overestimate a metal's moments, so they may be too large or spurious. In PBEsol the conductance changes by over half within 0.1 eV of the chemical potential, so a small error in the levels would move it much. In RPBE two starts ended in different states of the spins. ", "r²SCAN": 0.254, "PBEsol": 0.199, "RPBE": 0.342}, {"member": "1.01 nm, of Al10Ti10", "note": "Its planes and directions are indexed in the four-atom, face-centred cell. It has moments in r²SCAN, unlike the bulk in these runs. r²SCAN tends to overestimate a metal's moments, so they may be too large or spurious.", "r²SCAN": 0.178, "PBEsol": 0.363, "RPBE": 0.307}, {"member": "1.28 nm, of Al16Ti16", "note": "Its planes and directions are indexed in the four-atom, face-centred cell. It has moments in r²SCAN, unlike the bulk in these runs. r²SCAN tends to overestimate a metal's moments, so they may be too large or spurious.", "r²SCAN": 0.249, "PBEsol": 0.364, "RPBE": 0.256}], "agreement": {"margin": 0.03, "all methods": {"on_each_member's_sign": {"agree": 5, "disagree": 0}, "on_each_pair's_order": {"agree": 7, "disagree": 3}}, "PBEsol against r²SCAN": {"on_each_member's_sign": {"agree": 5, "disagree": 0}, "on_each_pair's_order": {"agree": 7, "disagree": 1, "too_close_to_tell": 2}, "mean_difference": 0.168, "mean_absolute_difference_as_percent_of_the_mean_size": 60.3, "mean_absolute_difference_in_changes_between_members_as_percent_of_their_mean_size": 115.7}, "RPBE against r²SCAN": {"on_each_member's_sign": {"agree": 5, "disagree": 0}, "on_each_pair's_order": {"agree": 8, "disagree": 1, "too_close_to_tell": 1}, "mean_difference": 0.146, "mean_absolute_difference_as_percent_of_the_mean_size": 46.4, "mean_absolute_difference_in_changes_between_members_as_percent_of_their_mean_size": 89.8}}}, {"quantity": "the excess energy over the bulk and any surplus element, for the nominal surface, in J/m²", "methods_and_checks": ["Plane-wave DFT in VASP, for perfect, free-standing cuts through the crystal, relaxed in r²SCAN in their shortest repeat, and scaled to each other method's lattice. Sizes are nominal. The ballistic conductance counts the open channels at 300 K, and isn't a resistivity. It hasn't been checked against measurements."], "members": [{"member": "0.45 nm, of Al2Ti2", "note": "Its planes and directions are indexed in the four-atom, face-centred cell. It has moments in r²SCAN, unlike the bulk in these runs. r²SCAN tends to overestimate a metal's moments, so they may be too large or spurious.", "r²SCAN": 2.19, "PBEsol": 2.27, "RPBE": 1.89}, {"member": "0.56 nm, of Al3Ti3", "note": "Its planes and directions are indexed in the four-atom, face-centred cell. In PBEsol and RPBE the structure from r²SCAN's first relaxation is over 10 meV lower than this one, and has a conductance that differs by over a tenth. So any agreement between the methods rests on this structure. It has moments in r²SCAN, unlike the bulk in these runs. r²SCAN tends to overestimate a metal's moments, so they may be too large or spurious. The methods differ by over half on the largest moment, which is part of their spread. In r²SCAN two starts ended in different states of the spins, and this is the lowest that we found.", "r²SCAN": 2.27, "PBEsol": 2.38, "RPBE": 1.99}, {"member": "0.85 nm, of Al7Ti7", "note": "Its planes and directions are indexed in the four-atom, face-centred cell. It has moments in r²SCAN, unlike the bulk in these runs. r²SCAN tends to overestimate a metal's moments, so they may be too large or spurious. In PBEsol the conductance changes by over half within 0.1 eV of the chemical potential, so a small error in the levels would move it much. In RPBE two starts ended in different states of the spins. ", "r²SCAN": 2.22, "PBEsol": 2.35, "RPBE": 1.97}, {"member": "1.01 nm, of Al10Ti10", "note": "Its planes and directions are indexed in the four-atom, face-centred cell. It has moments in r²SCAN, unlike the bulk in these runs. r²SCAN tends to overestimate a metal's moments, so they may be too large or spurious.", "r²SCAN": 2.21, "PBEsol": 2.34, "RPBE": 1.96}, {"member": "1.28 nm, of Al16Ti16", "note": "Its planes and directions are indexed in the four-atom, face-centred cell. It has moments in r²SCAN, unlike the bulk in these runs. r²SCAN tends to overestimate a metal's moments, so they may be too large or spurious.", "r²SCAN": 2.18, "PBEsol": 2.29, "RPBE": 1.92}], "agreement": {"margin": 0.03, "all methods": {"on_each_member's_sign": {"agree": 5, "disagree": 0}, "on_each_pair's_order": {"agree": 3, "disagree": 0, "too_close_to_tell": 7}}, "PBEsol against r²SCAN": {"on_each_member's_sign": {"agree": 5, "disagree": 0}, "on_each_pair's_order": {"agree": 4, "disagree": 0, "too_close_to_tell": 6}, "mean_difference": 0.112, "mean_absolute_difference_as_percent_of_the_mean_size": 5.1, "mean_absolute_difference_in_changes_between_members_as_percent_of_their_mean_size": 57.1}, "RPBE against r²SCAN": {"on_each_member's_sign": {"agree": 5, "disagree": 0}, "on_each_pair's_order": {"agree": 3, "disagree": 0, "too_close_to_tell": 7}, "mean_difference": -0.268, "mean_absolute_difference_as_percent_of_the_mean_size": 12.1, "mean_absolute_difference_in_changes_between_members_as_percent_of_their_mean_size": 61.9}}}]}